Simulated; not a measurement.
{"formula": "EuAl3CmO7", "space_group": "Cmm2", "property": "magnetic ground state among collinear orders", "method": {"name": "r²SCAN", "program": "dft", "known_error": "On compounds of Ce, Yb and the actinides in our tests, it told rightly whether a magnet has a net moment or is an antiferromagnet in 29 of 41, and gave moments to 30 of 43 that have no magnetic order."}, "notes": ["The moments are spins alone, and a site's is that within a sphere whose radius is about 0.4 of its atom's shortest bond.", "The polarisation is averaged over about 0.1 eV.", "Nearly all the compounds of Cm from which the hull is built are copies of like elements' compounds, so a missing competing phase is likelier than usual.", "r²SCAN can make the volume of a compound of divalent Eu 5% too small.", "r²SCAN can choose the wrong magnetic order in a metal."], "caution": "Some of these results are doubtful; see the notes after them.", "structure": {"cell": {"a": 11.064, "b": 11.08, "c": 5.17}, "sites": [["Eu", "4e", 0, 0.1604, 0], ["Al", "4c", 0.25, 0.25, 0.4928], ["Al", "4d", 0.1456, 0, 0.5288], ["Al", "4e", 0, 0.3577, 0.4509], ["Cm", "4d", 0.3383, 0, 0.9776], ["O", "2a", 0, 0, 0.6512], ["O", "2b", 0, 0.5, 0.3013], ["O", "4d", 0.1528, 0, 0.1951], ["O", "4e", 0, 0.3682, 0.7867], ["O", "8f", 0.1259, 0.2908, 0.3014], ["O", "8f", 0.2165, 0.1232, 0.6871]], "relaxed_in": "r²SCAN", "starting_structure": "a guess, made by putting other elements into another crystal's structure, with its cell estimated from like compounds, by learned potentials and a fit to DFT's volumes"}, "values": {"magnetic_order": "ferrimagnetic", "kind_of_order_is_decided_in_this_method": false, "net_moment_μB_per_formula_unit": 0.0, "site_moments_μB": {"Eu": 6.74, "Cm": -6.4}, "list_of_orders": [{"order": "the ground state's order (spins opposed in none of the Cm–Cm pairs at 3.58 Å, none at 5.17 Å and all of the Cm–Eu pairs at 4.15 Å)", "energy_meV_per_magnetic_atom": 0}, {"order": "spins opposed in none of the Cm–Cm pairs at 3.58 Å, all at 5.17 Å and all of the Cm–Eu pairs at 4.15 Å", "energy_meV_per_magnetic_atom": 0.4}, {"order": "spins opposed in all of the Cm–Cm pairs at 3.58 Å, all at 5.17 Å and all of the Cm–Eu pairs at 4.15 Å", "energy_meV_per_magnetic_atom": 0.8}, {"order": "the ground state's order (spins opposed in none of the Cm–Cm pairs at 3.58 Å, none at 5.17 Å and all of the Cm–Eu pairs at 4.15 Å) with other moments on Eu", "energy_meV_per_magnetic_atom": 961}]}, "ground_state": {"method": "r²SCAN", "program": "dft", "energy_above_hull_meV_per_atom": 2}, "notes_on_the_results": {"notes": ["Another order lies about as low in the rougher runs, and the net moment is small, so the kind of order isn't decided.", "By their coarse meshes of k-points, the list's energies can be several meV off.", "Spins are parallel out to 3.58 Å, and opposed in all of the Cm–Eu pairs at 4.15 Å and in all at 4.17 Å.", "This is the lowest state found from 22 collinear starts. The list's distances and energies, per Eu or Cm atom, are from rougher runs with fewer k-points, on the structure relaxed from parallel spins. Some spins of a parallel start turned over by themselves, so there is no relaxed parallel state to compare with. One of the rougher runs did end with its spins parallel (1.2 to 6.7 μB on Eu and 1.1 to 6.4 μB on Cm), at +1633 on the list's scale. The list leaves out further states, from +3.9 up.", "It isn't a half-metal: the spin of the positive moments has a gap of 0.06 eV, but the bands that touch have opposite spins. r²SCAN puts europium's filled 4f states too high, which often closes a gap, and then makes its magnetic order and spin polarisation unreliable. In that functional the crystal's electrons nearly fill whole bands, so the real one may well be a semiconductor.", "Its bands and formation energy have no values with spin–orbit coupling, since the further runs for that didn't find the crystal's magnetic state again.", "The sizes of their spin moments in μB with the coupling, and in brackets without it, are: Eu 6.70 (1.30), Cm 6.22 (0.66), net 0.12 (0.60) per formula unit."]}}